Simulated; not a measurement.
{"property": "nucleation of a metal on a surface: a small cluster, flat against heaped", "metal": "Cu", "atoms": 4, "substrate": "bare GaN(10-10)", "series": ["Cu clusters on bare GaN(10-10), by the number of atoms", "Clusters of 4 atoms on bare GaN(10-10), by the metal", "Clusters of 4 Cu atoms, by the substrate"], "slab": "The slab was cut from the bulk crystal, with 4 bilayers and a bare, relaxed back. The lowest 2 are held. Its cell has 96 atoms.", "method": "Plane-wave PAW DFT, with a dipole correction, a 2×2 k-mesh and 0.03 eV of Gaussian smearing, from which the energies are extrapolated to none. r²SCAN+rVV10 (cutoff 510 eV) chose the structures. PBEsol (510 eV) and rev-vdW-DF2 (510 eV) relaxed those again wherever they give a value, with no wider search. All are on r²SCAN+rVV10's lattice. HSE06+D3(BJ) (510 eV) gives single points on r²SCAN+rVV10's structures. In the DFT code each final energy had a search for lower electronic states with collinear spins, which doesn't try every magnetic order. There is no spin–orbit, zero-point or thermal term, and no vibrations were calculated. The free atom is in each method's lowest state, which needn't be the real atom's.", "search": "The learned potentials PET-MAD-S v1.6.0 and PET-OMat-S v1.0.0 (with D3) and a third one relaxed 450 random, grown and altered starts, and any that split or came within 4.3 Å of its periodic image was dropped. r²SCAN+rVV10 at 450 eV on a 1×1 k-mesh shifted off Γ began to relax 16 of their low structures, and went on with 7, of which 3 had the full settings. A potential also chose some of the relaxations' steps, but every structure here ends on DFT's own forces (at most 0.06 eV/Å, or 0.08 in the other relaxed methods).", "definitions": "A cluster is heaped if an atom sits on top of others, or stands over 1.2 Å above one and clearly further from the slab, so an upright one counts. Any other is called flat, and can be tilted, puckered or even three-dimensional. Either may be a saddle. One under which a bond of the slab has parted counts apart, as reacted. Reactions, alloying and defects weren't searched for. But for their difference, the energies are of the lower of flat and heaped, and a positive binding is a gain.", "known_errors": "This method missed our own marks against measurements. In r²SCAN+rVV10, dimers' binding on metals had a median error of 47% (0.09 eV; always guessing the measured median gives 34%), too strong in 6 of 14, with the right sign in 10 of 11 changes over 0.1 eV. Lone atoms' binding, nearly all on metals, had a median error of 26% (0.53 eV; always guessing the measured median gives 15%), too strong in 21 of 26, with the right sign in 48 of 62 changes over 0.1 eV. Whether the flat cluster of six is the lower gave the observed wetting in 50 of 59 pairs, and wrongly said 'wets' in 9 and 'does not wet' in 0, while guessing that metals alone are wetted gets 50. No nitride, silica or passivated face was among these. A search of twice the effort from another seed, on 25 random pairs of this sort, ended over 0.1 eV lower for 8 of 129 structures and as much higher for 1 (by at most 1.2 eV, or 11% of that one's binding against free atoms). It found 6 forms that the first hadn't, and missed 3. With a denser mesh (and a metal one layer thicker) or a wider sheet, the binding per atom of 12 clusters of four against free atoms moved by at most 0.09 eV (2%). Heaped less flat moved by at most 0.11 eV (10% of its mean size), but for one case whose new search missed the lowest heap, by 2.0 eV.", "note": "Its flat form's atoms differ in height by 0.9 Å, so that form isn't a level layer.", "energies_eV": {"heaped less flat, for the whole cluster (positive if flat is lower)": {"r²SCAN+rVV10": 0.64, "PBEsol": 0.56, "rev-vdW-DF2": 0.4, "HSE06+D3(BJ)": 0.56}, "binding per atom, against lone adatoms": {"r²SCAN+rVV10": 0.6, "PBEsol": 0.69, "rev-vdW-DF2": 0.56, "HSE06+D3(BJ)": 0.58}, "binding of the last atom, against a lone adatom": {"r²SCAN+rVV10": 0.71, "PBEsol": 0.82, "rev-vdW-DF2": 0.67}, "energy per atom over the bulk metal": {"r²SCAN+rVV10": 1.0, "PBEsol": 1.0, "rev-vdW-DF2": 0.84}, "binding per atom, against free atoms": {"r²SCAN+rVV10": 3.13, "PBEsol": 3.08, "rev-vdW-DF2": 2.76, "HSE06+D3(BJ)": 2.73}, "binding against two clusters, of 2 and 2 atoms": {"r²SCAN+rVV10": 1.01, "PBEsol": 1.03, "rev-vdW-DF2": 0.68, "HSE06+D3(BJ)": 0.67}}, "agreement_on_the_sign": {"heaped less flat, for the whole cluster (positive if flat is lower)": "all 4 methods agree", "binding per atom, against lone adatoms": "all 4 methods agree"}, "structures_in_r²SCAN+rVV10": {"surface_cell_ang": [[10.85, 0.0], [-4.94, 9.09]], "flat": {"shape": "planar", "raised_atoms": 0, "distances_between_neighbours_ang": [2.27, 2.32, 2.35, 2.67, 2.95], "each_atom's_nearest_in_the_slab_ang": ["Ga 2.48", "N 2.01", "N 1.91", "N 2.04, Ga 2.26"], "heights_over_the_clean_slab's_highest_atom_but_H_ang": [2.29, 1.52, 1.43, 1.86], "largest_move_of_a_slab_atom_but_H_ang": 0.44, "bader_charge_e": 0.48, "atoms'_Hirshfeld_moments_muB": [0.0, 0.0, 0.0, 0.0], "moment_of_the_cell_muB": 0.0, "highest_filled_and_lowest_empty_level_on_the_mesh_from_the_vacuum_eV": [-4.5, -3.67], "binding_within_the_cluster_lifted_off_and_frozen_eV": 6.09, "binding_of_that_frozen_cluster_to_the_slab_eV": 6.44, "distance_to_its_periodic_image_ang": 6.8, "atoms_from_its_middle_ang": ["Cu -0.76 0.13 0.51", "Cu 1.42 -0.29 -0.25", "Cu -1.01 -1.96 -0.34", "Cu 0.35 2.13 0.08"], "nearest_slab_atoms_ang": ["N -0.48 -3.10 -1.78", "N 2.25 -1.45 -1.67", "N -0.13 2.99 -1.70", "Ga 0.75 1.28 -1.98", "Ga -2.04 -0.15 -1.60", "Ga 0.57 -1.71 -2.66", "Ga -2.23 -3.25 -2.61", "N -0.37 -0.04 -2.76", "Ga 3.43 -0.19 -2.61", "N -3.10 -1.53 -2.65", "N 2.50 1.49 -2.74"]}, "heaped": {"shape": "planar", "raised_atoms": 1, "distances_between_neighbours_ang": [2.26, 2.32, 2.32, 2.42], "each_atom's_nearest_in_the_slab_ang": ["N 1.92", "Ga 2.44", "N 4.13", "N 1.87"], "heights_over_the_clean_slab's_highest_atom_but_H_ang": [1.44, 2.36, 3.93, 1.78], "largest_move_of_a_slab_atom_but_H_ang": 0.42, "bader_charge_e": 0.32, "atoms'_Hirshfeld_moments_muB": [0.0, 0.0, 0.0, 0.0], "moment_of_the_cell_muB": 0.0, "highest_filled_and_lowest_empty_level_on_the_mesh_from_the_vacuum_eV": [-4.73, -3.38], "binding_within_the_cluster_lifted_off_and_frozen_eV": 6.18, "binding_of_that_frozen_cluster_to_the_slab_eV": 5.71, "distance_to_its_periodic_image_ang": 7.1, "atoms_from_its_middle_ang": ["Cu 2.28 -1.14 -0.94", "Cu 0.57 0.12 -0.02", "Cu -1.13 0.34 1.56", "Cu -1.72 0.69 -0.60"], "nearest_slab_atoms_ang": ["N -2.20 0.86 -2.40", "N 3.06 -2.19 -2.34", "Ga 1.46 0.70 -2.22", "Ga -1.27 -0.78 -2.57", "Ga 1.33 -2.37 -3.24", "Ga 4.16 -0.83 -3.19", "N 0.44 -0.66 -3.33", "Ga -1.05 2.17 -3.23", "N 3.19 0.84 -3.24", "N 0.58 2.36 -2.37"]}}, "states_in_HSE06+D3(BJ)": {"flat": {"moment_of_the_cell_muB": 0.0, "highest_filled_and_lowest_empty_level_on_the_mesh_from_the_vacuum_eV": [-4.58, -3.1]}, "heaped": {"moment_of_the_cell_muB": 0.0, "highest_filled_and_lowest_empty_level_on_the_mesh_from_the_vacuum_eV": [-4.91, -2.89]}, "clean slab": {"band_edges_from_the_vacuum_on_a_2x2_mesh_through_Gamma_eV": [-6.27, -3.46]}, "D3's_part_of_heaped_less_flat_which_can_jump_with_coordination_eV": 0.26}, "lone_adatom": {"binding_against_the_free_atom_eV": {"r²SCAN+rVV10": 2.54, "PBEsol": 2.39, "rev-vdW-DF2": 2.19, "HSE06+D3(BJ)": 2.15}, "in_r²SCAN+rVV10": {"each_atom's_nearest_in_the_slab_ang": ["N 1.90"], "heights_over_the_clean_slab's_highest_atom_but_H_ang": [1.43], "largest_move_of_a_slab_atom_but_H_ang": 0.34, "bader_charge_e": 0.22, "atoms'_Hirshfeld_moments_muB": [0.5], "moment_of_the_cell_muB": 1.0, "highest_filled_and_lowest_empty_level_on_the_mesh_from_the_vacuum_eV": [-4.88, -4.03]}}, "free_atom's_unpaired_electrons": {"r²SCAN+rVV10": 1.0, "PBEsol": 1.0, "rev-vdW-DF2": 1.0, "HSE06+D3(BJ)": 1.0}, "bulk_metal_cohesive_energy_eV": {"r²SCAN+rVV10": 4.14, "PBEsol": 4.08, "rev-vdW-DF2": 3.6}, "clean_slab_in_r²SCAN+rVV10": {"band_edges_from_the_vacuum_on_a_2x2_mesh_through_Gamma_eV": [-5.87, -3.91]}, "other_runs": "Those of the lone adatom, the clean slab and the other references are in this pair's record of two atoms, and each smaller cluster's in its own.", "run_times": ["relaxations with a learned potential, and not DFT, 5 runs (100 atoms): 1 to 11 s each on one shared H100.", "search for a cluster's structures on the learned potential PET-MAD-S v1.6.0 (100 atoms): 328 s on 8 vCPUs (AMD EPYC).", "search for a cluster's structures on the learned potential PET-OMat-S v1.0.0 (100 atoms): 282 s on 8 vCPUs (AMD EPYC).", "r²SCAN+rVV10 points of a first look at a cluster, in the DFT code, 8 runs (100 atoms): 150 to 223 s each on 8 vCPUs (AMD EPYC, Intel Xeon).", "r²SCAN+rVV10 points of a first look at a cluster (first steps chosen on PET-MAD-S v1.6.0, corrected to them), in the DFT code, 5 runs (100 atoms): 143 to 207 s each on 8 vCPUs (AMD EPYC).", "r²SCAN+rVV10 points of a first look at a cluster (first steps chosen on PET-OMat-S v1.0.0, corrected to them), in the DFT code, 3 runs (100 atoms): 150 to 187 s each on 8 vCPUs (AMD EPYC).", "r²SCAN+rVV10 points that relax a cluster, in the DFT code, 2 runs (100 atoms): 61 to 64 s each on 8 vCPUs (AMD EPYC).", "r²SCAN+rVV10 points that relax a cluster (first steps chosen on PET-OMat-S v1.0.0, corrected to them), in the DFT code, 2 runs (100 atoms): 87 to 200 s each on 8 vCPUs (AMD EPYC).", "r²SCAN+rVV10 points that relax a cluster (first steps chosen on PET-MAD-S v1.6.0, corrected to them), in the DFT code, 2 runs (100 atoms): 55 to 72 s each on 8 vCPUs (AMD EPYC).", "r²SCAN+rVV10 points that relax a cluster, with the search for lower states (first steps chosen on PET-OMat-S v1.0.0, corrected to them), in the DFT code, 2 runs (100 atoms): 237 to 406 s each on 16 vCPUs (AMD EPYC).", "r²SCAN+rVV10 points that relax a cluster, with the search for lower states, in the DFT code (100 atoms): 236 s on 16 vCPUs (AMD EPYC).", "PBEsol points that relax a cluster, with the search for lower states (first steps chosen on PET-OMat-S v1.0.0, corrected to them), in the DFT code, 2 runs (100 atoms): 205 to 234 s each on 16 vCPUs (AMD EPYC).", "rev-vdW-DF2 points that relax a cluster, with the search for lower states (first steps chosen on PET-OMat-S v1.0.0, corrected to them), in the DFT code, 2 runs (100 atoms): 343 to 383 s each on 16 vCPUs (AMD EPYC, Intel Xeon).", "HSE06+D3(BJ) single point of a cluster on its slab, with the search for lower states, in the DFT code (100 atoms): 56 s on one H100.", "r²SCAN+rVV10 single points of a cluster lifted off its slab, with the search for lower states, in the DFT code, 2 runs (4 atoms): 72 to 76 s each on 8 vCPUs (AMD EPYC).", "HSE06+D3(BJ) single point of a cluster on its slab, with the search for lower states, in the DFT code (100 atoms): 50 s on one H200."]}